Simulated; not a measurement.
{"formula": "Mg2RhH5", "space_group": "P4/nmm", "property": "orbital make-up of the electronic states", "method": {"name": "r²SCAN, with Löwdin's projections of the states", "program": "our DFT code", "known_error": "In our tests on 61 crystals, our DFT code and VASP agreed within 0.05 eV on a centre and 1 point on a share nine times in ten, but another choice of orbitals often changes a share by 10 to 60% of itself, and typically moves a centre by 0.1 eV, or by 0.3 for an early metal's d and 0.7 for a metal's p."}, "notes": ["Our DFT code projects the states on free atoms' orbitals, made orthogonal by Löwdin's method, and our own script averages over energy, so counts and shares are approximate.", "A shell's centre is the mean energy of the middle 80% of its filled states, over all its element's atoms, and its marks are the means around their 10% and 90% points. Its count includes its share of the bonds, so a formally empty shell has one too.", "Energies are from the valence-band top, and states are counted down to −12 eV. A shell may have gaps between its marks, so its centre is a mean and needn't be a level. Weight in a distant band can pull a mark far out, and the centre too.", "The shares of the highest filled and the lowest empty state are means over any states that are degenerate with them. Those within 0.3 eV can differ, since a flatter band nearby can outweigh that state.", "The rest of the states lies in shells that aren't named, such as most elements' outer s, or in no orbital, as between the atoms. Most metals' empty p shells aren't projected on, so their neighbours' counts and shares take in part of that weight."], "caution": "The crystal's structure or ground state is in some doubt; see the notes after the results.", "structure": {"origin_choice": 2, "cell": {"a": 4.571, "c": 6.825}, "sites": [["Mg", "2a", 0.75, 0.25, 0], ["Mg", "2b", 0.75, 0.25, 0.5], ["Rh", "2c", 0.25, 0.25, 0.2447], ["H", "2c", 0.25, 0.25, 0.9973], ["H", "8j", 0.0019, 0.0019, 0.7284]], "relaxed_in": "r²SCAN", "starting_structure": "a guess, made by putting other elements into another crystal's structure, and relaxing or resizing it with learned potentials"}, "values": {"filled_shells": {"Rh 4d": {"electrons_per_atom": 8.6, "centre_eV": -3.8, "lower_mark_eV": -6.6, "upper_mark_eV": -2.0}, "H 1s": {"electrons_per_atom": 1.4, "centre_eV": -5.44, "lower_mark_eV": -8.2, "upper_mark_eV": -2.1}}, "shares_within_0.3_eV_of_the_valence_band_top_percent": {"Rh 4d": 46, "H 1s": 35, "the rest": 20}, "shares_within_0.3_eV_of_the_conduction_band_bottom_percent": {"H 1s": 44, "Rh 4d": 42, "the rest": 14}, "shares_of_the_highest_filled_state_percent": {"Rh 4d": 54, "H 1s": 40, "the rest": 6}, "shares_of_the_lowest_empty_state_percent": {"Rh 4d": 45, "H 1s": 44, "the rest": 11}}, "ground_state": {"method": "r²SCAN", "program": "our DFT code", "energy_above_hull_meV_per_atom": 0, "magnetic_order": "none"}, "notes_on_the_results": {"notes": ["The remaining notes are on the crystal's structure and ground state.", "Learned potentials relaxed some other structures of this formula and put them higher, and DFT didn't calculate them, so one may still be lower.", "At its size, the gap in r²SCAN is typically 20 to 40% too narrow, by our tests, and can be under half the real one."]}, "run_times": {"this_property": ["Our DFT code, r²SCAN single point with density of states (16 atoms, 245 k-points, 1,152-point k-mesh for the density of states): 10 s on 16 vCPUs (Intel Xeon)."]}}